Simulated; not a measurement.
{"material": "P6₃/mmc WB₂(0001) on I-42m Zr₃GeO₈(101)", "family": "metals on semiconductors and insulators", "design": {"substrate": "Zr3GeO8", "film": "WB2", "fit": 1}, "method": "One abrupt interface between two stoichiometric slabs in vacuum, at 0 K, with the film strained to the substrate. Indices are on the axes of each space group's standard setting. Each crystal was relaxed beforehand in r²SCAN+rVV10 in VASP. The learned potential PET-MAD ranked its faces and endings, and with D3 chose the arrangement, and but for magnetic metals and some other magnets set the film's thinning and inner displacements and each slab's far face, which DFT holds as they are. r²SCAN+rVV10 in our DFT code (PAW, 480 eV, dipole correction) relaxed up to 6 Å on each side of the interface, and the same atoms of each slab alone, for up to three pairs of endings. The values are those of the pair with the highest work of separation less the cost of its two cuts, which is the potential's less what the bare slabs gain in DFT. Band edges are those of the unstrained bulk crystals in HSE06, plus any spin–orbit shift from r²SCAN in VASP, lined up by the atoms' potentials in each slab's middle, and followed to the interface along any field there.", "check_against_measurements": {"summary": "The barriers were compared with published measurements on 249 pairs, whatever face was measured and with a pair's two barriers related by its measured gap, and were 0.45 eV off for electrons and 0.53 for holes (root mean square), with the largest misses on wide gaps. Their differences between two substrates under one metal beat predicting none, though for electrons only narrowly without the gaps of over 5 eV, but those between two metals on one substrate didn't: they were 0.44 eV off against 0.38, though 70% of those measured at 0.2 eV or more had the right sign. The works were compared with those of 62 pairs, mostly from liquid drops on ceramics or glass and then raised by 28% (the median by which the solid metals' calculated surface energies exceed their liquids' measured surface tensions), and were 0.76 J/m² too high on average, most of all on nitrides, SiC and diamond, and their differences were worse than predicting none (1.04 against 0.54 J/m²). The dipole is unchecked. Where two metals' barriers were calculated to differ by 0.65 eV or more, the measured difference was typically a third of that, so a ranking of metals is the calculation's, and may not hold in real contacts. The 25 electron barriers that were calculated at 0.6 eV or less, with 1.5 eV or more for holes, were 0.5 eV too low on average. About a fifth of the library was added after this comparison: most of its magnets, ordered alloys and semimetals, every crystal of over 24 atoms, and those with Pr, Nd or a noble gas. Eleven electron barriers with those metals, seven of them Cr's, were then 0.77 eV off, or 0.43 without Cr on BN, which was 2.2 eV too low. Three more were stopped unfinished.", "properties": {"electron barrier": {"bar": "missed, with an error in a change of substrate of 0.63 eV, against a bar of 0.40 and 1.31 for predicting no change", "least_change_taken_as_resolved": "0.65 eV"}, "hole barrier": {"bar": "missed, with an error in a change of substrate of 0.80 eV, against a bar of 0.40 and 1.71 for predicting no change", "least_change_taken_as_resolved": "0.8 eV"}}, "failed": {"a barrier's change between two metals on one substrate": "an error of 0.44 eV, against a bar of 0.40 and 0.38 for predicting no change", "work of separation": "an error in a change of 1.04 J/m², against a bar of 0.45 and 0.54 for predicting no change"}}, "known_limit": "Against measurements of liquid metals on crystals with a gap, this method's works of separation did worse than predicting no change. They are those of ideal, clean faces, and can be many times the measured ones, above all on diamond, SiC and nitrides. Our DFT code often warns that a k-mesh, which is shifted off Γ, lacks the crystal's symmetry. For 107 bulk crystals with that warning, the HSE06 gaps were within 0.1 eV of VASP's. Its effect on the slabs is untested.", "warnings": ["Nothing tests how far the two crystals would react in time, or whether this interface could be grown. Other faces, endings or oxygen contents can give very different values."], "caution": "Some of these results are doubtful; see the notes after them.", "substrate": {"formula": "Zr3GeO8", "space_group": "I-42m", "lattice_lengths_A": [5.009, 5.009, 10.454], "face": "(101)", "cells_in_the_ending": 1, "outer_planes_before_relaxing": "O, ZrO at 0.6 Å, ZrO at 1.5 Å, O at 1.8 Å (the cut goes through a plane of O₂, and leaves it partly filled, with O)", "on_the_relaxed_bare_face": "each element's outermost atom lies at a depth of 0.0 Å for O, 0.8 Å for Zr and 3.9 Å for Ge", "hse06_gap_eV": 5.72, "r2scan_rvv10_gap_without_spin_orbit_coupling_eV": 4.58, "spin_orbit_coupling_included": true, "bare_ionisation_energy_eV": 7.89, "bare_electron_affinity_eV": 2.17}, "film": {"formula": "WB2", "space_group": "P6_3/mmc", "lattice_lengths_A": [3.006, 3.006, 13.93], "face": "(0001)", "cells_in_the_ending": 1, "outer_planes_before_relaxing": "W, B at 1.6 Å, B at 2.2 Å", "on_the_relaxed_bare_face": "each element's outermost atom lies at a depth of 0.0 Å for W and 1.5 Å for B", "note": "The lattice lengths are the unstrained crystal's, and the bare levels the strained film's.", "bare_work_function_eV": 4.99}, "fit": "8 cells of WB₂(0001) on 2 of Zr₃GeO₈(101), with [1-100] along [010], in 58.1 Å² and 192 atoms; the film is strained by −3.6% and −3.8% in the plane and +2.3% along its normal", "values": {"electron_barrier_eV": 1.17, "hole_barrier_eV": 4.55, "work_of_separation_J_per_m2": 2.18, "shortest_distance_across_A": 2.05, "interface_dipole_eV": 1.65}, "standard_errors": {"work_of_separation_J_per_m2": 0.12, "electron_barrier_eV": 0.25, "hole_barrier_eV": 0.25, "interface_dipole_eV": 0.02, "shortest_distance_across_A": 0.02}, "definitions": {"electron_barrier_eV": "The substrate's conduction edge less the Fermi level.", "hole_barrier_eV": "The Fermi level less the substrate's valence edge.", "work_of_separation_J_per_m2": "The energy to part the interface into two relaxed slabs, with the film still strained.", "shortest_distance_across_A": "The shortest distance between an atom of the substrate and one of the film.", "interface_dipole_eV": "How far joining raises the film's levels against the substrate's, from where a common vacuum level puts them.", "standard_errors": "Rough allowances for tied endings, a field in a slab, charge in r²SCAN's bands or a semimetal's gap on the k-mesh. They aren't statistical, and leave out the method's own error."}, "search": ["the learned potential PET-MAD, with D3's dispersion, relaxed 96 placings of 6 pairs of endings, and has a work of separation of 2.79 J/m² for this one", "Zr₃GeO₈ ends, before relaxing and in one cell of its face, in O, ZrO at 0.6 Å, ZrO at 1.5 Å, O at 1.8 Å (the cut goes through a plane of O₂, and leaves it partly filled, with O)", "WB₂ ends, before relaxing and in one cell of its face, in W, B at 1.6 Å, B at 2.2 Å"], "other_endings": ["in the same DFT with Zr₃GeO₈ ending in ZrO, O at 0.3 Å, ZrO at 1.2 Å, O₂ at 1.8 Å, which ranks 0.07 J/m² behind: electron barrier 1.66 eV, hole barrier 4.06 eV, dipole +1.60 eV and work of separation 1.94 J/m², with a bare ionisation energy of 7.44 eV for Zr₃GeO₈ and W–O nearest across (its joined cell's furthest atom, of O, moved 1.06 Å; less sure, for the start of a reaction or of mixing)", "in the same DFT with Zr₃GeO₈ ending in ZrO, O₂ at 0.8 Å, Ge at 1.4 Å, O₂ at 2.0 Å, which ranks 0.14 J/m² behind: electron barrier 1.48 eV, hole barrier 4.24 eV, dipole +1.95 eV and work of separation 1.86 J/m², with a bare ionisation energy of 7.28 eV for Zr₃GeO₈ and W–O nearest across (its joined cell's furthest atom, of O, moved 0.53 Å)", "another pair of endings ties with the first, in this ranking or in the potential's alone, so its values could have come first"], "bonding": "shortest distance across 2.05 Å (W–O, the film's atom first); contacts within 1.17 times their covalent radii and 0.7 Å of both atoms' shortest: W–O 13.8 per nm² at 2.05–2.41 Å, W–Zr 3.4 per nm² at 2.75–3.60 Å", "structure": {"cell_A": [[5.009, 0.0, 0.0], [0.0, 11.592, 0.0], [0.0, 0.0, 46.08]], "symbols": "O Ge O O Zr O O Zr O O Zr O O Ge O O Zr O O Zr O O Zr O O Ge O O Zr O O Zr O O Zr O O Ge O O Zr O O Zr O O Zr O O Ge O O Zr O O Zr O O Zr O O Ge O O Zr O O Zr O O Zr O O Ge O O Zr O O Zr O O Zr O O Ge O O Zr O O Zr O O Zr O B B W B B W B B W B B W B B W B B W B B W B B W B B W B B W B B W B B W B B W B B W B B W B B W B B W B B W B B W B B W B B W B B W B B W B B W B B W B B W B B W B B W B B W B B W B B W B B W", "substrate_atoms": 96, "positions_from_the_learned_potential_A": [[1.06, 2.66, 6.94], [2.06, 3.69, 7.88], [1.58, 5.37, 8.06], [1.59, 0.33, 8.15], [0.09, 1.47, 8.48], [3.67, 3.43, 8.5], [1.11, 3.19, 9.45], [4.99, 5.17, 9.61], [3.52, 1.21, 9.91], [1.05, 0.8, 10.58], [2.56, 2.69, 10.88], [4.06, 4.0, 11.23], [1.45, 4.85, 11.42], [5.0, 0.37, 11.94], [3.94, 1.69, 12.51], [1.52, 2.54, 12.6], [0.0, 3.82, 13.08], [1.07, 0.0, 13.32], [0.99, 5.34, 14.04], [2.5, 1.47, 14.21], [3.49, 3.39, 14.38], [1.07, 2.93, 15.1], [2.5, 4.91, 15.34], [1.52, 0.39, 15.81], [3.94, 1.24, 15.91], [0.0, 2.55, 16.47], [3.94, 3.86, 17.03], [1.52, 4.7, 17.12], [2.5, 0.19, 17.6], [1.07, 2.17, 17.84], [3.49, 1.71, 18.55], [2.5, 3.63, 18.73], [3.49, 5.56, 18.9], [1.08, 5.12, 19.62], [4.99, 1.24, 19.86], [1.51, 2.52, 20.28], [3.92, 3.37, 20.43], [4.97, 4.72, 20.91], [1.49, 0.27, 21.58], [4.17, 1.24, 22.02], [2.5, 2.4, 22.02], [1.05, 4.21, 22.22], [3.43, 3.92, 23.14], [0.21, 11.59, 23.46], [1.42, 1.76, 23.67], [4.42, 1.56, 25.17], [0.11, 3.36, 24.1], [1.34, 4.82, 24.59], [3.57, 8.46, 6.94], [4.56, 9.49, 7.88], [4.09, 11.17, 8.06], [4.09, 6.12, 8.15], [2.6, 7.27, 8.48], [1.16, 9.22, 8.5], [3.62, 8.99, 9.45], [2.49, 10.97, 9.61], [1.02, 7.01, 9.91], [3.55, 6.6, 10.58], [0.06, 8.49, 10.88], [1.56, 9.8, 11.23], [3.95, 10.65, 11.42], [2.49, 6.17, 11.94], [1.44, 7.49, 12.51], [4.02, 8.34, 12.6], [2.5, 9.62, 13.08], [3.57, 5.8, 13.32], [3.49, 11.14, 14.04], [0.0, 7.26, 14.21], [0.99, 9.19, 14.38], [3.57, 8.73, 15.1], [0.0, 10.7, 15.34], [4.02, 6.19, 15.81], [1.44, 7.04, 15.91], [2.5, 8.35, 16.47], [1.44, 9.65, 17.03], [4.02, 10.5, 17.12], [0.0, 5.99, 17.6], [3.57, 7.96, 17.84], [0.99, 7.5, 18.55], [0.0, 9.43, 18.73], [0.99, 11.35, 18.9], [3.65, 10.97, 19.78], [2.52, 7.06, 19.81], [4.01, 8.4, 20.34], [1.46, 9.22, 20.44], [2.52, 10.5, 21.06], [3.92, 6.02, 21.47], [1.53, 6.9, 21.7], [0.01, 8.18, 22.06], [3.59, 10.12, 22.47], [1.0, 9.73, 23.05], [2.47, 5.87, 23.24], [3.78, 7.52, 23.49], [1.43, 7.4, 24.41], [2.58, 9.09, 24.2], [4.44, 10.29, 25.17], [0.38, 5.97, 39.14], [2.05, 5.97, 39.14], [1.22, 7.42, 37.5], [2.05, 5.97, 35.89], [1.22, 7.41, 35.25], [2.05, 5.97, 33.68], [0.38, 5.97, 32.02], [1.22, 7.42, 32.02], [2.06, 5.97, 30.37], [1.25, 7.42, 28.79], [2.06, 5.98, 28.13], [1.28, 7.42, 26.49], [0.38, 8.87, 39.14], [2.05, 8.87, 39.14], [1.22, 10.32, 37.5], [2.05, 8.86, 35.89], [1.22, 10.31, 35.25], [2.05, 8.87, 33.68], [0.38, 8.86, 32.02], [1.22, 10.31, 32.02], [2.05, 8.87, 30.36], [1.22, 10.31, 28.76], [2.05, 8.86, 28.11], [1.18, 10.33, 26.56], [2.89, 7.42, 39.14], [4.56, 7.42, 39.14], [3.72, 8.87, 37.5], [4.56, 7.42, 35.89], [3.72, 8.86, 35.25], [4.56, 7.42, 33.68], [2.89, 7.42, 32.02], [3.72, 8.87, 32.02], [4.57, 7.41, 30.38], [3.72, 8.86, 28.82], [4.61, 7.4, 28.16], [3.8, 8.86, 26.69], [0.38, 0.17, 39.14], [2.05, 0.17, 39.14], [1.22, 1.62, 37.5], [2.05, 0.17, 35.89], [1.22, 1.62, 35.25], [2.05, 0.17, 33.68], [0.38, 0.17, 32.02], [1.22, 1.62, 32.02], [2.04, 0.17, 30.36], [1.2, 1.62, 28.76], [2.02, 0.16, 28.12], [1.19, 1.59, 26.56], [2.89, 10.31, 39.14], [4.56, 10.31, 39.14], [3.72, 0.17, 37.5], [4.56, 10.31, 35.89], [3.72, 0.17, 35.25], [4.56, 10.31, 33.68], [2.89, 10.31, 32.02], [3.72, 0.17, 32.02], [4.55, 10.32, 30.36], [3.7, 0.17, 28.78], [4.55, 10.34, 28.16], [3.64, 0.15, 26.58], [0.38, 3.07, 39.14], [2.05, 3.07, 39.14], [1.22, 4.52, 37.5], [2.05, 3.07, 35.89], [1.22, 4.52, 35.25], [2.05, 3.07, 33.68], [0.38, 3.07, 32.02], [1.22, 4.52, 32.02], [2.05, 3.07, 30.37], [1.22, 4.52, 28.81], [2.01, 3.07, 28.14], [1.27, 4.54, 26.58], [2.89, 1.62, 39.14], [4.56, 1.62, 39.14], [3.72, 3.07, 37.5], [4.56, 1.62, 35.89], [3.72, 3.07, 35.25], [4.56, 1.62, 33.68], [2.89, 1.62, 32.02], [3.72, 3.07, 32.02], [4.55, 1.62, 30.35], [3.72, 3.07, 28.8], [4.54, 1.6, 28.12], [3.66, 3.04, 26.64], [2.89, 4.52, 39.14], [4.56, 4.52, 39.14], [3.72, 5.97, 37.5], [4.56, 4.52, 35.89], [3.72, 5.97, 35.25], [4.56, 4.52, 33.68], [2.89, 4.52, 32.02], [3.72, 5.97, 32.02], [4.56, 4.51, 30.37], [3.74, 5.96, 28.79], [4.58, 4.49, 28.13], [3.78, 5.98, 26.66]], "relaxed_positions_A": [[1.06, 2.66, 6.94], [2.06, 3.69, 7.88], [1.58, 5.37, 8.06], [1.59, 0.33, 8.15], [0.09, 1.47, 8.48], [3.67, 3.43, 8.5], [1.11, 3.19, 9.45], [4.99, 5.17, 9.61], [3.52, 1.21, 9.91], [1.05, 0.8, 10.58], [2.56, 2.69, 10.88], [4.06, 4.0, 11.23], [1.45, 4.85, 11.42], [5.0, 0.37, 11.94], [3.94, 1.69, 12.51], [1.52, 2.54, 12.6], [0.0, 3.82, 13.08], [1.07, 0.0, 13.32], [0.99, 5.34, 14.04], [2.5, 1.47, 14.21], [3.49, 3.39, 14.38], [1.07, 2.93, 15.1], [2.5, 4.91, 15.34], [1.52, 0.39, 15.81], [3.94, 1.24, 15.91], [0.0, 2.55, 16.47], [3.94, 3.86, 17.03], [1.52, 4.7, 17.12], [2.5, 0.19, 17.6], [1.07, 2.17, 17.84], [3.49, 1.71, 18.55], [2.5, 3.63, 18.73], [3.49, 5.56, 18.9], [1.04, 5.09, 19.57], [4.98, 1.24, 19.9], [1.48, 2.54, 20.25], [3.9, 3.38, 20.4], [4.94, 4.74, 20.89], [1.45, 0.29, 21.5], [4.12, 1.25, 21.95], [2.45, 2.43, 22.01], [1.01, 4.2, 22.19], [3.34, 3.9, 23.17], [0.12, 11.62, 23.43], [1.33, 1.79, 23.57], [4.32, 1.7, 25.18], [0.08, 3.4, 24.08], [1.08, 5.01, 24.53], [3.57, 8.46, 6.94], [4.56, 9.49, 7.88], [4.09, 11.17, 8.06], [4.09, 6.12, 8.15], [2.6, 7.27, 8.48], [1.16, 9.22, 8.5], [3.62, 8.99, 9.45], [2.49, 10.97, 9.61], [1.02, 7.01, 9.91], [3.55, 6.6, 10.58], [0.06, 8.49, 10.88], [1.56, 9.8, 11.23], [3.95, 10.65, 11.42], [2.49, 6.17, 11.94], [1.44, 7.49, 12.51], [4.02, 8.34, 12.6], [2.5, 9.62, 13.08], [3.57, 5.8, 13.32], [3.49, 11.14, 14.04], [0.0, 7.26, 14.21], [0.99, 9.19, 14.38], [3.57, 8.73, 15.1], [0.0, 10.7, 15.34], [4.02, 6.19, 15.81], [1.44, 7.04, 15.91], [2.5, 8.35, 16.47], [1.44, 9.65, 17.03], [4.02, 10.5, 17.12], [0.0, 5.99, 17.6], [3.57, 7.96, 17.84], [0.99, 7.5, 18.55], [0.0, 9.43, 18.73], [0.99, 11.35, 18.9], [3.63, 10.95, 19.74], [2.53, 7.09, 19.87], [4.05, 8.37, 20.36], [1.49, 9.21, 20.42], [2.5, 10.52, 21.05], [3.85, 5.99, 21.46], [1.46, 6.84, 21.63], [0.04, 8.19, 22.19], [3.55, 10.15, 22.45], [0.97, 9.85, 23.0], [2.38, 5.89, 23.28], [3.67, 7.56, 23.45], [1.22, 7.55, 24.13], [2.49, 9.13, 24.19], [4.33, 10.49, 25.13], [0.25, 6.14, 39.16], [1.92, 6.14, 39.16], [1.09, 7.59, 37.53], [1.92, 6.14, 35.92], [1.09, 7.59, 35.28], [1.92, 6.14, 33.71], [0.25, 6.14, 32.04], [1.09, 7.59, 32.04], [1.92, 6.14, 30.37], [1.1, 7.59, 28.74], [1.93, 6.15, 28.12], [1.11, 7.59, 26.54], [0.25, 9.04, 39.16], [1.92, 9.04, 39.16], [1.09, 10.49, 37.53], [1.92, 9.04, 35.92], [1.09, 10.48, 35.28], [1.92, 9.04, 33.71], [0.25, 9.04, 32.04], [1.09, 10.49, 32.04], [1.92, 9.05, 30.39], [1.09, 10.48, 28.75], [1.93, 9.04, 28.11], [1.06, 10.5, 26.56], [2.76, 7.59, 39.16], [4.43, 7.59, 39.16], [3.59, 9.04, 37.53], [4.42, 7.59, 35.92], [3.59, 9.03, 35.28], [4.42, 7.59, 33.71], [2.76, 7.59, 32.04], [3.59, 9.04, 32.04], [4.43, 7.59, 30.39], [3.59, 9.03, 28.79], [4.45, 7.59, 28.17], [3.66, 9.05, 26.68], [0.25, 0.34, 39.16], [1.92, 0.34, 39.16], [1.09, 1.79, 37.53], [1.92, 0.34, 35.92], [1.09, 1.79, 35.28], [1.92, 0.34, 33.71], [0.25, 0.34, 32.04], [1.09, 1.79, 32.04], [1.91, 0.34, 30.39], [1.07, 1.79, 28.74], [1.91, 0.34, 28.14], [1.06, 1.77, 26.59], [2.76, 10.49, 39.16], [4.43, 10.49, 39.16], [3.59, 0.34, 37.53], [4.42, 10.48, 35.92], [3.59, 0.34, 35.28], [4.42, 10.49, 33.71], [2.76, 10.49, 32.04], [3.59, 0.34, 32.04], [4.43, 10.49, 30.37], [3.57, 0.34, 28.76], [4.42, 10.52, 28.16], [3.52, 0.32, 26.58], [0.25, 3.24, 39.16], [1.92, 3.24, 39.16], [1.09, 4.69, 37.53], [1.92, 3.24, 35.92], [1.09, 4.69, 35.28], [1.92, 3.24, 33.71], [0.25, 3.24, 32.04], [1.09, 4.69, 32.04], [1.92, 3.24, 30.38], [1.08, 4.69, 28.76], [1.89, 3.25, 28.14], [1.13, 4.7, 26.56], [2.76, 1.79, 39.16], [4.43, 1.79, 39.16], [3.59, 3.24, 37.53], [4.42, 1.79, 35.92], [3.59, 3.24, 35.28], [4.42, 1.79, 33.71], [2.76, 1.79, 32.04], [3.59, 3.24, 32.04], [4.42, 1.79, 30.36], [3.58, 3.24, 28.76], [4.42, 1.78, 28.13], [3.54, 3.21, 26.62], [2.76, 4.69, 39.16], [4.43, 4.69, 39.16], [3.59, 6.14, 37.53], [4.42, 4.69, 35.92], [3.59, 6.14, 35.28], [4.42, 4.69, 33.71], [2.76, 4.69, 32.04], [3.59, 6.14, 32.04], [4.42, 4.69, 30.38], [3.6, 6.13, 28.75], [4.44, 4.68, 28.12], [3.63, 6.17, 26.65]], "largest_force_eV_per_A": 0.036}, "notes_on_the_results": {"warnings": ["Zr₃GeO₈'s bare levels, and so the dipole, are those of its partly filled plane, and may be far from a real surface's. So may the line-up, where the crystals hardly bond.", "The joined cell has rearranged, moving an atom of O in Zr₃GeO₈ by 1.3 Å, and another search could end elsewhere."]}, "run_times": ["structure search with the learned potential PET-MAD and D3 (192 atoms): 519 s on 16 vCPUs (Intel Xeon).", "r²SCAN+rVV10 potentials and edges of a bulk crystal in our DFT code (12 atoms): 9 s on 16 vCPUs (Intel Xeon).", "HSE06 band edges of a bulk crystal in our DFT code (12 atoms): 13 s on 16 vCPUs (AMD EPYC).", "r²SCAN+rVV10 relaxation of a slab in our DFT code, 7 runs (96 to 192 atoms): 96 to 1,498 s each on 16 vCPUs (Intel Xeon).", "r²SCAN+rVV10 single point of a slab in our DFT code, 3 runs (192 atoms): 166 to 256 s each on 60 vCPUs (Intel Xeon).", "r²SCAN+rVV10 single point of a slab in our DFT code, 4 runs (96 atoms): 61 to 197 s each on 16 vCPUs (AMD EPYC, Intel Xeon)."]}